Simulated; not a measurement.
{"formula": "SrGe2O5", "space_group": "P-1", "property": "effective masses", "method": {"name": "r²SCAN without spin–orbit coupling or phonons, as the bare bands' conductivity masses, averaged over each edge's carriers at 300 K", "program": "The DFT code and BoltzTraP2 26.3.1", "known_error": "We have no test on bands as narrow as its holes', whose masses depend strongly on the functional, and whose real carriers often hop as small polarons, while in our tests the electrons' masses of 12 semiconductors were 8% off HSE06's."}, "notes": ["A carrier's mass is the harmonic mean over directions.", "The distance to the next band is the least at one k-point, among the states within 0.1 eV of the edge.", "Coordinates of k are in the reciprocal axes of the conventional cell.", "The remaining notes are on the crystal's structure and ground state.", "The gap in r²SCAN is typically 20 to 30% too narrow, by our tests."], "structure": {"cell": {"a": 5.565, "b": 5.632, "c": 6.936, "alpha": 105.64, "beta": 101.31, "gamma": 106.67}, "sites": [["Sr", "2i", 0.3459, 0.6777, 0.2216], ["Ge", "1a", 0, 0, 0], ["Ge", "1b", 0, 0, 0.5], ["Ge", "2i", 0.3018, 0.6818, 0.7314], ["O", "2i", 0.0385, 0.9141, 0.2362], ["O", "2i", 0.0797, 0.695, 0.8798], ["O", "2i", 0.2444, 0.3592, 0.5698], ["O", "2i", 0.2899, 0.8852, 0.5803], ["O", "2i", 0.3885, 0.2244, 0.0834]], "relaxed_in": "r²SCAN", "starting_structure": "a guess, made by putting other elements into another crystal's structure, and relaxing or resizing it with learned potentials"}, "values": {"electron_mass_mₑ": 0.36, "electron_masses_by_direction_mₑ": {"at 23° from b": 0.34, "at 15° from the normal to the ab plane": 0.34, "at 23° from the normal to the bc plane": 0.39}, "electron_density_of_states_mass_mₑ": 0.35, "effective_density_of_conduction_states_at_300_K_per_cm3": 5.2e+18, "conduction_bottom_at": "Γ", "distance_to_the_next_conduction_band_eV": 2.42, "hole_mass_mₑ": 3.5, "hole_masses_by_direction_mₑ": {"at 9° from c": 2.1, "at 19° from the normal to the bc plane": 3.4, "at 29° from b": 11}, "hole_density_of_states_mass_mₑ": 6.6, "effective_density_of_valence_states_at_300_K_per_cm3": 4.3e+20, "valence_top_at": "near k = (0.14, 0.18, −0.15)", "distance_to_the_next_valence_band_eV": 0.15}, "ground_state": {"method": "r²SCAN", "program": "dft", "energy_above_hull_meV_per_atom": 10, "magnetic_order": "none"}, "run_times": {"this_property": ["r²SCAN single point with band energies, 5 runs (16 atoms, 48 k-points): from 8 s (bands at 152 k-points) to 13 s (bands at 320 k-points) on 16 vCPUs (AMD EPYC), summing to 49 s.", "r²SCAN single point with band energies (16 atoms, 48 k-points, bands at 1 k-point): 10 s on 4 vCPUs (AMD EPYC).", "BoltzTraP2, band interpolation and Boltzmann transport (16 atoms, 3 bands, 677 irreducible k-points): 9 s on 4 vCPUs (AMD EPYC).", "Together these used 14 vCPU-minutes."]}}